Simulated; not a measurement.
{"material": "Fm-3m CrN(100) on Pm-3m RbMnF₃(100)", "family": "junctions of semiconductors and insulators", "design": {"substrate": "RbMnF3", "film": "CrN", "fit": 1}, "method": "One abrupt interface between two stoichiometric slabs in vacuum, at 0 K, with the film strained to the substrate. Indices are on the axes of each space group's standard setting. Each crystal was relaxed beforehand in r²SCAN+rVV10 in VASP. The learned potential PET-MAD ranked its faces and endings, and with D3 chose the arrangement, and but for magnetic metals and some other magnets set the film's thinning and inner displacements and each slab's far face, which DFT holds as they are. r²SCAN+rVV10 in our DFT code (PAW, 480 eV, dipole correction) relaxed up to 6 Å on each side of the interface, and the same atoms of each slab alone, for up to three pairs of endings. The values are those of the pair with the highest work of separation less the cost of its two cuts, which is the potential's less what the bare slabs gain in DFT. Band edges are those of the unstrained bulk crystals in HSE06, plus any spin–orbit shift from r²SCAN in VASP, lined up by the atoms' potentials in each slab's middle, and followed to the interface along any field there.", "check_against_measurements": {"summary": "The valence offsets were compared with published measurements on 103 pairs, whatever face was measured, and the conduction offsets on 40, many of them derived from measured gaps. They were 0.91 and 0.93 eV off (root mean square). Half of the valence offsets were within 0.38 eV, but 19 missed by over 1 eV, and the worst by 3.9 eV. Sorted afterwards, those with a face that is said to be made neutral by a partly filled plane, or with a warning of a field, did no better than predicting no change, and those with a gap of over 6 eV were about 1.2 eV off. The work and the dipole are unchecked. About a fifth of the library was added after this comparison: most of its magnets, ordered alloys and semimetals, every crystal of over 24 atoms, and those with Pr, Nd or a noble gas.", "properties": {"valence offset": {"bar": "missed, with a mean error in a change of 0.92 eV, against a bar of 0.35 and 1.76 for predicting no change", "least_change_taken_as_resolved": "0.95 eV"}, "conduction offset": {"bar": "missed, with a mean error in a change of 0.70 eV, against a bar of 0.35 and 1.42 for predicting no change", "least_change_taken_as_resolved": "0.95 eV"}}}, "known_limit": "Our DFT code often warns that a k-mesh, which is shifted off Γ, lacks the crystal's symmetry. For 107 bulk crystals with that warning, the HSE06 gaps were within 0.1 eV of VASP's. Its effect on the slabs is untested.", "warnings": ["Real CrN has another antiferromagnetic order than this one.", "HSE06 can miss a magnet's gap by over 1 eV. It makes those of iron(III)'s and chromium(III)'s oxides too wide, and those of manganese(II)'s compounds too narrow.", "Only one relative direction of the two magnets' spins was tried.", "Nothing tests how far the two crystals would react in time, or whether this interface could be grown. Other faces, endings or oxygen contents can give very different values."], "substrate": {"formula": "RbMnF3", "space_group": "Pm-3m", "lattice_lengths_A": [4.2, 4.2, 4.2], "face": "(100)", "cells_in_the_ending": 1, "outer_planes_before_relaxing": "Mn₂F₄, Rb₂F₂ at 2.1 Å", "on_the_relaxed_bare_face": "each element's outermost atom lies at a depth of 0.0 Å for F, 0.0 Å for Mn and 2.1 Å for Rb", "space_group_note": "The group is that without the spins. The cell was relaxed in a magnetic order of lower symmetry.", "hse06_gap_eV": 5.49, "r2scan_rvv10_gap_without_spin_orbit_coupling_eV": 3.63, "spin_orbit_coupling_included": false, "bare_ionisation_energy_eV": 6.26, "bare_electron_affinity_eV": 0.77}, "film": {"formula": "CrN", "space_group": "Fm-3m", "lattice_lengths_A": [4.15, 4.15, 4.15], "face": "(100)", "cells_in_the_ending": 1, "outer_planes_before_relaxing": "Cr₂N₂, Cr₂N₂ at 2.1 Å", "on_the_relaxed_bare_face": "each element's outermost atom lies at a depth of 0.0 Å for N and 0.1 Å for Cr", "space_group_note": "The group is that without the spins. The cell was relaxed in a magnetic order of lower symmetry.", "note": "The lattice lengths are the unstrained crystal's, and the bare levels the strained film's.", "hse06_gap_eV": 1.62, "r2scan_rvv10_gap_without_spin_orbit_coupling_eV": 0.29, "spin_orbit_coupling_included": false, "bare_ionisation_energy_eV": 4.99, "bare_electron_affinity_eV": 3.38}, "fit": "2 cells of CrN(100) on 1 of RbMnF₃(100), with [011] along [011], in 35.3 Å² and 138 atoms; the film is strained by +3.0% and −0.5% in the plane and −1.4% along its normal", "values": {"valence_offset_eV": 2.32, "conduction_offset_eV": -1.55, "work_of_separation_J_per_m2": 1.88, "shortest_distance_across_A": 2.07, "interface_dipole_eV": 1.05, "alignment": "straddling (type I), with the lower conduction edge in CrN and the higher valence edge in CrN"}, "standard_errors": {}, "definitions": {"valence_offset_eV": "The film's valence edge less the substrate's.", "conduction_offset_eV": "The film's conduction edge less the substrate's.", "work_of_separation_J_per_m2": "The energy to part the interface into two relaxed slabs, with the film still strained.", "shortest_distance_across_A": "The shortest distance between an atom of the substrate and one of the film.", "interface_dipole_eV": "How far joining raises the film's levels against the substrate's, from where a common vacuum level puts them."}, "search": ["the learned potential PET-MAD, with D3's dispersion, relaxed 32 placings of 2 pairs of endings, and has a work of separation of 2.56 J/m² for this one", "RbMnF₃ ends, before relaxing and in one cell of its face, in Mn₂F₄, Rb₂F₂ at 2.1 Å", "CrN ends, before relaxing and in one cell of its face, in Cr₂N₂, Cr₂N₂ at 2.1 Å", "the potential has no spin, and was given Zn in place of Mn and Al in place of Cr", "in the search, magnetic CrN kept its bulk's structure throughout"], "other_endings": [], "bonding": "shortest distance across 2.07 Å (N–Mn, the film's atom first); contacts within 1.17 times their covalent radii and 0.7 Å of both atoms' shortest: N–Mn 5.7 per nm² at 2.07 Å, Cr–F 11.3 per nm² at 2.14 Å", "magnetism": ["bulk RbMnF₃ is antiferromagnetic, with 4.6 µB on Mn, which came lowest from 4 collinear starts in VASP's r²SCAN before it was relaxed, by 14 meV for each magnetic atom; longer and non-collinear orders weren't tried, and the real crystal's may differ", "in our DFT code's spheres, which differ from VASP's, its magnetic atoms nearest the interface have 4.0 µB on Mn, against 4.1 µB on Mn at the bare face; inside the slab they have 4.1 to 4.2 µB on Mn", "RbMnF₃'s cells are counted as magnetic ones, and its slab's moments needn't cancel", "RbMnF₃'s edges leave out spin–orbit coupling", "bulk CrN is antiferromagnetic, with 2.8 µB on Cr, which came lowest from 3 collinear starts in VASP's r²SCAN before it was relaxed, by 23 meV for each magnetic atom; longer and non-collinear orders weren't tried, and the real crystal's may differ", "in our DFT code's spheres, which differ from VASP's, its magnetic atoms nearest the interface have 2.3 µB on Cr, against 2.3 µB on Cr at the bare face; inside the slab they have 2.4 µB on Cr", "CrN's cells are counted as magnetic ones, and its slab's moments needn't cancel", "with spins started as in the bulk, the joined cell has 0.0 µB, and its parts 0.0"], "moments_of_the_structures_atoms_bohr_magnetons": [0.0, 0.05, -0.0, -0.05, 4.03, 0.0, -0.0, -4.03, -0.0, 0.0, 0.0, 0.01, 0.0, -0.01, 4.09, -0.0, -0.0, -4.09, -0.0, 0.0, -0.0, 0.0, -0.0, -0.0, 4.2, -0.0, -0.0, -4.2, 0.0, 0.0, -0.0, 0.0, 0.0, -0.0, 4.15, 0.0, -0.0, -4.15, 0.0, -0.0, -0.0, -0.0, 0.0, 0.0, 4.05, 0.0, -0.0, -4.05, -0.0, 0.0, 2.41, 0.0, -2.41, -0.0, 2.34, 0.04, -2.34, -0.04, 2.36, -0.0, -2.36, 0.0, 2.35, -0.0, -2.35, 0.0, 2.35, 0.0, -2.35, -0.0, 2.35, 0.0, -2.35, -0.0, 2.36, -0.0, -2.36, -0.0, 2.36, -0.0, -2.35, 0.0, 2.37, 0.0, -2.37, 0.0, 2.3, -0.02, -2.38, 0.02, 2.34, -0.01, -2.34, -0.01, 2.41, 0.0, -2.41, -0.0, 2.34, 0.04, -2.34, -0.04, 2.36, -0.0, -2.36, 0.0, 2.35, -0.0, -2.35, 0.0, 2.35, 0.0, -2.35, -0.0, 2.35, 0.0, -2.35, -0.0, 2.36, 0.0, -2.36, 0.0, 2.35, -0.0, -2.36, 0.0, 2.37, -0.0, -2.37, -0.0, 2.38, -0.02, -2.3, 0.02, 2.34, 0.01, -2.34, 0.01], "structure": {"cell_A": [[5.94, 0.0, 0.0], [0.0, 5.94, 0.0], [0.0, 0.0, 53.76]], "symbols": "Rb F Rb F Mn F F Mn F F Rb F Rb F Mn F F Mn F F Rb F Rb F Mn F F Mn F F Rb F Rb F Mn F F Mn F F Rb F Rb F Mn F F Mn F F Cr N Cr N Cr N Cr N Cr N Cr N Cr N Cr N Cr N Cr N Cr N Cr N Cr N Cr N Cr N Cr N Cr N Cr N Cr N Cr N Cr N Cr N Cr N Cr N Cr N Cr N Cr N Cr N Cr N Cr N Cr N Cr N Cr N Cr N Cr N Cr N Cr N Cr N Cr N Cr N Cr N Cr N Cr N Cr N", "substrate_atoms": 50, "positions_from_the_learned_potential_A": [[5.94, 2.97, 6.59], [2.97, 2.97, 6.54], [2.97, 0.0, 6.59], [5.94, 0.0, 6.53], [2.97, 2.97, 8.5], [4.45, 1.48, 8.52], [4.46, 4.45, 8.52], [5.94, 5.94, 8.5], [1.48, 4.45, 8.51], [1.49, 1.48, 8.52], [2.97, 0.0, 10.54], [0.0, 5.94, 10.51], [5.94, 2.97, 10.54], [2.97, 2.97, 10.51], [0.0, 0.0, 12.52], [1.48, 4.45, 12.52], [1.48, 1.48, 12.52], [2.97, 2.97, 12.52], [4.45, 1.48, 12.52], [4.45, 4.45, 12.52], [0.0, 2.97, 14.62], [2.97, 2.97, 14.62], [2.97, 0.0, 14.62], [0.0, 0.0, 14.62], [2.97, 2.97, 16.72], [4.45, 1.48, 16.72], [4.45, 4.45, 16.72], [0.0, 0.0, 16.72], [1.48, 4.45, 16.72], [1.48, 1.48, 16.72], [2.97, 0.0, 18.82], [0.0, 0.0, 18.82], [0.0, 2.97, 18.82], [2.97, 2.97, 18.82], [0.0, 5.94, 20.79], [1.48, 4.46, 20.86], [1.49, 1.48, 20.87], [2.97, 2.97, 20.79], [4.45, 1.48, 20.87], [4.45, 4.45, 20.86], [0.0, 2.97, 22.81], [2.97, 2.97, 22.84], [2.97, 0.0, 22.82], [0.0, 5.94, 22.84], [2.97, 2.97, 24.79], [4.45, 1.48, 24.82], [4.46, 4.45, 24.82], [0.0, 5.94, 24.79], [1.48, 4.45, 24.82], [1.48, 1.48, 24.82], [4.45, 5.51, 47.23], [5.94, 4.03, 47.23], [4.45, 2.54, 47.23], [5.94, 1.06, 47.23], [5.94, 3.92, 45.18], [4.45, 2.43, 45.18], [5.94, 0.95, 45.18], [4.45, 5.4, 45.18], [4.45, 2.33, 43.14], [5.94, 0.84, 43.14], [4.45, 5.3, 43.14], [5.94, 3.81, 43.14], [5.94, 0.73, 41.09], [4.45, 5.19, 41.09], [5.94, 3.7, 41.09], [4.45, 2.22, 41.09], [4.45, 5.08, 39.05], [5.94, 3.6, 39.05], [4.45, 2.11, 39.05], [5.94, 0.63, 39.05], [5.94, 3.49, 37.01], [4.45, 2.0, 37.01], [5.94, 0.52, 37.01], [4.45, 4.97, 37.01], [4.45, 1.9, 34.96], [5.94, 0.41, 34.96], [4.45, 4.87, 34.96], [5.94, 3.38, 34.96], [5.94, 0.3, 32.92], [4.45, 4.76, 32.92], [5.94, 3.27, 32.92], [4.45, 1.79, 32.92], [4.45, 4.65, 30.88], [5.94, 3.17, 30.88], [4.45, 1.68, 30.88], [5.94, 0.2, 30.88], [5.94, 3.06, 28.83], [4.45, 1.57, 28.83], [5.94, 0.09, 28.83], [4.45, 4.54, 28.83], [1.48, 1.47, 26.79], [5.94, 5.92, 26.79], [1.48, 4.44, 26.79], [5.94, 2.95, 26.79], [1.48, 5.51, 47.23], [2.97, 4.03, 47.23], [1.48, 2.54, 47.23], [2.97, 1.06, 47.23], [2.97, 3.92, 45.18], [1.48, 2.43, 45.18], [2.97, 0.95, 45.18], [1.48, 5.4, 45.18], [1.48, 2.33, 43.14], [2.97, 0.84, 43.14], [1.48, 5.3, 43.14], [2.97, 3.81, 43.14], [2.97, 0.73, 41.09], [1.48, 5.19, 41.09], [2.97, 3.7, 41.09], [1.48, 2.22, 41.09], [1.48, 5.08, 39.05], [2.97, 3.6, 39.05], [1.48, 2.11, 39.05], [2.97, 0.63, 39.05], [2.97, 3.49, 37.01], [1.48, 2.0, 37.01], [2.97, 0.52, 37.01], [1.48, 4.97, 37.01], [1.48, 1.9, 34.96], [2.97, 0.41, 34.96], [1.48, 4.87, 34.96], [2.97, 3.38, 34.96], [2.97, 0.3, 32.92], [1.48, 4.76, 32.92], [2.97, 3.27, 32.92], [1.48, 1.79, 32.92], [1.48, 4.65, 30.88], [2.97, 3.17, 30.88], [1.48, 1.68, 30.88], [2.97, 0.2, 30.88], [2.97, 3.06, 28.83], [1.48, 1.57, 28.83], [2.97, 0.09, 28.83], [1.48, 4.54, 28.83], [4.45, 1.47, 26.79], [2.97, 5.92, 26.79], [4.45, 4.44, 26.79], [2.97, 2.95, 26.79]], "relaxed_positions_A": [[5.94, 2.97, 6.59], [2.97, 2.97, 6.54], [2.97, 0.0, 6.59], [5.94, 0.0, 6.53], [2.97, 2.97, 8.5], [4.45, 1.48, 8.52], [4.46, 4.45, 8.52], [5.94, 5.94, 8.5], [1.48, 4.45, 8.51], [1.49, 1.48, 8.52], [2.97, 0.0, 10.54], [0.0, 5.94, 10.51], [5.94, 2.97, 10.54], [2.97, 2.97, 10.51], [0.0, 0.0, 12.52], [1.48, 4.45, 12.52], [1.48, 1.48, 12.52], [2.97, 2.97, 12.52], [4.45, 1.48, 12.52], [4.45, 4.45, 12.52], [0.0, 2.97, 14.62], [2.97, 2.97, 14.62], [2.97, 0.0, 14.62], [0.0, 0.0, 14.62], [2.97, 2.97, 16.72], [4.45, 1.48, 16.72], [4.45, 4.45, 16.72], [0.0, 0.0, 16.72], [1.48, 4.45, 16.72], [1.48, 1.48, 16.72], [2.97, 0.0, 18.82], [0.0, 0.0, 18.82], [0.0, 2.97, 18.82], [2.97, 2.97, 18.82], [-0.0, 5.95, 20.87], [1.48, 4.47, 20.88], [1.49, 1.5, 20.88], [2.97, 2.98, 20.87], [4.45, 1.49, 20.88], [4.45, 4.46, 20.88], [-0.0, 2.99, 22.94], [2.97, 2.99, 22.94], [2.97, 0.02, 22.94], [-0.0, 5.96, 22.94], [2.97, 3.03, 24.99], [4.43, 1.51, 24.96], [4.48, 4.48, 24.96], [-0.0, 6.0, 24.99], [1.46, 4.48, 24.95], [1.51, 1.51, 24.96], [4.45, 5.48, 47.54], [5.94, 3.99, 47.54], [4.45, 2.51, 47.54], [5.94, 1.02, 47.54], [5.94, 3.89, 45.5], [4.45, 2.4, 45.5], [5.94, 0.92, 45.5], [4.45, 5.37, 45.5], [4.45, 2.29, 43.46], [5.94, 0.81, 43.46], [4.45, 5.26, 43.46], [5.94, 3.78, 43.46], [5.94, 0.7, 41.41], [4.45, 5.16, 41.41], [5.94, 3.67, 41.41], [4.45, 2.19, 41.41], [4.45, 5.05, 39.37], [5.94, 3.56, 39.37], [4.45, 2.08, 39.37], [5.94, 0.59, 39.37], [5.94, 3.46, 37.32], [4.45, 1.97, 37.32], [5.94, 0.49, 37.32], [4.45, 4.94, 37.32], [4.45, 1.86, 35.28], [5.94, 0.38, 35.28], [4.45, 4.83, 35.28], [5.94, 3.35, 35.28], [5.94, 0.27, 33.24], [4.45, 4.73, 33.24], [5.94, 3.24, 33.24], [4.45, 1.76, 33.24], [4.45, 4.63, 31.18], [5.94, 3.14, 31.2], [4.45, 1.66, 31.18], [5.94, 0.17, 31.18], [5.94, 3.03, 29.11], [4.45, 1.56, 29.1], [5.94, 0.06, 29.13], [4.45, 4.53, 29.1], [1.48, 1.43, 27.1], [5.94, 5.9, 27.06], [1.48, 4.4, 27.1], [5.94, 2.93, 27.12], [1.48, 5.48, 47.54], [2.97, 3.99, 47.54], [1.48, 2.51, 47.54], [2.97, 1.02, 47.54], [2.97, 3.89, 45.5], [1.48, 2.4, 45.5], [2.97, 0.92, 45.5], [1.48, 5.37, 45.5], [1.48, 2.29, 43.46], [2.97, 0.81, 43.46], [1.48, 5.26, 43.46], [2.97, 3.78, 43.46], [2.97, 0.7, 41.41], [1.48, 5.16, 41.41], [2.97, 3.67, 41.41], [1.48, 2.19, 41.41], [1.48, 5.05, 39.37], [2.97, 3.56, 39.37], [1.48, 2.08, 39.37], [2.97, 0.59, 39.37], [2.97, 3.46, 37.32], [1.48, 1.97, 37.32], [2.97, 0.49, 37.32], [1.48, 4.94, 37.32], [1.48, 1.86, 35.28], [2.97, 0.38, 35.28], [1.48, 4.83, 35.28], [2.97, 3.35, 35.28], [2.97, 0.27, 33.24], [1.48, 4.73, 33.24], [2.97, 3.24, 33.24], [1.48, 1.76, 33.24], [1.48, 4.63, 31.18], [2.97, 3.14, 31.18], [1.48, 1.66, 31.18], [2.97, 0.17, 31.2], [2.97, 3.03, 29.13], [1.48, 1.56, 29.1], [2.97, 0.06, 29.11], [1.48, 4.53, 29.1], [4.45, 1.43, 27.1], [2.97, 5.9, 27.12], [4.45, 4.4, 27.1], [2.97, 2.93, 27.06]], "largest_force_eV_per_A": 0.072}, "run_times": ["structure search with the learned potential PET-MAD and D3 (138 atoms): 265 s on 16 vCPUs (AMD EPYC).", "r²SCAN+rVV10 potentials and edges of a bulk crystal in our DFT code, 2 runs (4 to 10 atoms): 5 to 14 s each on 16 vCPUs (AMD EPYC, Intel Xeon).", "HSE06 band edges of a bulk crystal in our DFT code, 2 runs (4 to 10 atoms): 15 to 26 s each on 16 vCPUs (AMD EPYC, Intel Xeon).", "r²SCAN+rVV10 relaxation of a slab in our DFT code (138 atoms): 9,181 s on 16 vCPUs (AMD EPYC).", "r²SCAN+rVV10 relaxation of a slab in our DFT code, 3 runs (50 to 138 atoms): 210 to 3,379 s each on 16 vCPUs (AMD EPYC).", "r²SCAN+rVV10 single point of a slab in our DFT code, 3 runs (50 to 138 atoms): 97 to 426 s each on 16 vCPUs (AMD EPYC, Intel Xeon)."]}